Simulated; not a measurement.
{"property": "how strain changes a point defect's energies", "host": "polar Hf0.5Zr0.5O2 with its cations ordered", "formula": "HfZrO4", "defect": "N on a site of O", "symbol": "N_O", "method": "Plane-wave PAW DFT, in a supercell of 144 sites with one k-point away from Γ, Gaussian smearing of 0.01 eV and no symmetry, at 0 K and without vibrations, dispersion or spin–orbit coupling. Each charge starts from its own lowest site, structure and spin, which a search of many sites, rebonded shapes and random moves had found in r²SCAN and HSE06, without strain and with an older build. HSE06 relaxed the atoms to 0.005 eV/Å without strain, and to 0.01 at each strain of the series. DD-r²SCAN and r²SCAN each moved the atoms again, without strain. Each method has its own lattice and elastic constants, and its cutoff's middle is 510 eV in HSE06, 570 eV in DD-r²SCAN and 570 eV in r²SCAN. DD-r²SCAN is a dielectric-dependent global hybrid on r²SCAN, whose 20.5% of exact exchange is the inverse of r²SCAN's optical permittivity. Each relaxed cell was searched for lower electronic states, with an open shell's net spin held. A strained one starts from the unstrained structure and magnetic order, so another form may come lower under strain. Dipoles come from the stress less the perfect supercell's, averaged over the defect's own symmetry. Charged formation energies have Kumagai and Oba's correction, with r²SCAN's static permittivity and its slope in the strain. Their dipoles take the band edge's own slope, in place of the program's estimated offset.", "known_error": "Against measurements, and as a share of their mean size, HSE06 missed the volumes of 12 dopants in Si, Ge, GaAs and diamond by 20% on average, the pressure shifts of 16 levels in Si, Ge, GaAs and InP by 19%, and the traceless dipoles of 6 defects in Si and diamond by 26%, with every clear sign right. Most of those levels' shifts are largely the band's own. No other host was checked, and so no oxide or nitride.", "definitions": "Strain and stress are positive in tension. The conventional cell's a lies along x and its b in the plane of x and y, and tensors are listed as xx, yy, zz, yz, xz and xy. The elastic dipole is minus the formation energy's slope in the strain, with the atoms' chemical potentials fixed. The relaxation volume is that energy's slope in the pressure, where 1 Å³ is 6.24 meV/GPa. It's the crystal's change of volume at a fixed number of sites. An atom's listed neighbours are only its nearest, and may leave out bonds that are over about a tenth longer. A charged defect's values depend on where its electrons go, and have the Fermi level tied to the valence band's top unless they name the conduction band. Where a strain splits either edge, dipoles and slopes take its mean, while the series takes the highest valence state and the lowest conduction one. Under biaxial strain the crystal is a film on the named plane with a free face, and under uniaxial stress a bar along the named direction with free sides, both by linear elasticity. The values hold only for the printed form and its copies under the host's symmetry. Any form on an unlike site or along an unlike bond wasn't strained, though it can lie close in energy and have slopes of the other sign.", "notes": ["By the search it can also take the charge +3, +5 and +7, at which it wasn't strained.", "All the methods share a supercell and k-point that needn't have the host's symmetry. Where an unpaired electron has nearly equal orbitals to choose from, that can pick one or turn the dipole."], "host_crystal": {"space_group": "Pc", "a_b_c_Å": {"HSE06": [5.256, 5.046, 5.072], "DD-r²SCAN": [5.242, 5.034, 5.059], "r²SCAN": [5.265, 5.051, 5.078]}, "β_in_HSE06_degrees": 90.2, "volume_per_atom_Å3": {"HSE06": 11.21, "DD-r²SCAN": 11.13, "r²SCAN": 11.25}, "bulk_modulus_GPa": {"HSE06": 215, "DD-r²SCAN": 227, "r²SCAN": 214}, "elastic_constants_in_HSE06_GPa": {"C11": 370, "C12": 141, "C13": 105, "C22": 415, "C23": 132, "C25": 3, "C33": 406, "C35": 3, "C44": 95, "C46": -2, "C55": 88, "C66": 130}, "band_gap_eV": {"HSE06": 5.63, "DD-r²SCAN": 6.36, "r²SCAN": 4.47}, "gap_under_pressure_meV_per_GPa": {"HSE06": 10.9, "DD-r²SCAN": 13.5, "r²SCAN": 13.0}, "dipole_to_add_per_unit_charge_for_the_conduction_band_in_HSE06_eV": [-0.3, 3.6, 4.3, 0.0, 0.6, 0.0]}, "states": [{"charge": 2, "net_spin_μB": 1, "structure_in_HSE06": {"point_group_within_0.04_Å": "1", "in_words": "One N lies between the sites, with 1 O at 1.37 Å, 1 Hf at 2.10 Å and 1 Zr at 2.21 Å. A site of O, which in the perfect crystal has 3 neighbours at a mean 2.11 Å, is empty, with 2 Hf at 2.31 to 2.33 Å and 1 Zr at 2.35 Å from its middle. The host's other largest moves are O by 0.40 Å and Hf by 0.34 Å. The largest moments, in μB, are 0.65 on N and 0.16 on O.", "nearest_atoms_Å": ["N 0.48 0.09 -0.09", "O 1.81 0.38 0.06", "Hf 0.38 1.88 1.00", "Zr 0.19 -1.17 -1.88", "Hf -2.35 -1.18 0.89"]}, "Bader_charges_and_volumes_in_HSE06": "N -0.51 e and 11.4 Å³; the perfect host's Hf +2.78 e and 9.7 Å³; the perfect host's O -1.38 e and 11.9 Å³; the perfect host's Zr +2.74 e and 9.8 Å³", "elastic_dipole_eV": {"HSE06": [6.8, 8.4, 10.7, 2.5, -3.8, -0.5], "DD-r²SCAN": [6.7, 8.5, 10.8, 2.9, -3.8, -0.6], "r²SCAN": [6.7, 8.6, 10.4, 2.6, -3.8, -0.6]}, "relaxation_volume_Å3": {"HSE06": 6.4, "DD-r²SCAN": 6.2, "r²SCAN": 6.4}, "relaxation_volume_with_the_Fermi_level_at_the_conduction_band_Å3": {"HSE06": 9.9, "DD-r²SCAN": 10.5, "r²SCAN": 10.6}, "slopes_of_the_formation_energy": {"meV_per_%_of_biaxial_strain": {"(0 0 1)": {"HSE06": -90, "DD-r²SCAN": -87, "r²SCAN": -90}}, "meV_per_%_of_strain_under_uniaxial_stress": {"[1 0 0]": {"HSE06": -26, "DD-r²SCAN": -21, "r²SCAN": -22}}}}, {"charge": 1, "net_spin_μB": 0, "structure_in_HSE06": {"point_group_within_0.1_Å": "1", "in_words": "One N has 1 O at 1.51 Å, 2 Hf at 2.15 to 2.19 Å and 1 Zr at 2.28 Å, and lies 0.38 Å from a site of O, which in the perfect crystal has 3 neighbours at a mean 2.11 Å. The host's other largest moves are O by 0.87 Å.", "nearest_atoms_Å": ["N 0.00 0.00 0.00", "O -1.46 -0.36 -0.05", "Hf 1.22 -1.57 0.81", "Hf -1.40 1.43 0.91", "Zr 0.85 1.18 -1.75"]}, "Bader_charges_and_volumes_in_HSE06": "N -1.02 e and 11.8 Å³", "elastic_dipole_eV": {"HSE06": [2.3, 8.5, 9.5, 1.1, -2.9, -0.3], "DD-r²SCAN": [2.0, 8.7, 9.7, 1.2, -2.8, -0.6], "r²SCAN": [2.1, 8.7, 9.4, 1.1, -2.8, -0.6]}, "relaxation_volume_Å3": {"HSE06": 4.9, "DD-r²SCAN": 4.8, "r²SCAN": 4.9}, "relaxation_volume_with_the_Fermi_level_at_the_conduction_band_Å3": {"HSE06": 6.6, "DD-r²SCAN": 6.9, "r²SCAN": 7.0}, "slopes_of_the_formation_energy": {"meV_per_%_of_biaxial_strain": {"(0 0 1)": {"HSE06": -53, "DD-r²SCAN": -49, "r²SCAN": -52}}, "meV_per_%_of_strain_under_uniaxial_stress": {"[1 0 0]": {"HSE06": 17, "DD-r²SCAN": 24, "r²SCAN": 22}}}}, {"charge": -1, "net_spin_μB": 0, "structure_in_HSE06": {"point_group_within_0.1_Å": "1", "in_words": "One N has 2 Hf at 2.09 to 2.17 Å and 2 Zr at 2.09 to 2.17 Å, and lies on a site of O, which in the perfect crystal has 4 neighbours at a mean 2.19 Å.", "nearest_atoms_Å": ["N 0.00 0.00 0.00", "Hf 1.37 -0.96 -1.24", "Zr 1.04 1.32 1.24", "Zr -1.52 -0.95 1.22", "Hf -1.19 1.31 -1.25"]}, "Bader_charges_and_volumes_in_HSE06": "N -1.74 e and 12.7 Å³", "elastic_dipole_eV": {"HSE06": [0.5, 5.3, 5.1, 0.3, 0.0, -1.4], "DD-r²SCAN": [1.0, 5.8, 5.7, 0.2, -0.1, -1.5], "r²SCAN": [0.7, 5.3, 5.4, 0.3, -0.1, -1.4]}, "relaxation_volume_Å3": {"HSE06": 2.5, "DD-r²SCAN": 2.9, "r²SCAN": 2.7}, "relaxation_volume_with_the_Fermi_level_at_the_conduction_band_Å3": {"HSE06": 0.8, "DD-r²SCAN": 0.7, "r²SCAN": 0.6}, "slopes_of_the_formation_energy": {"meV_per_%_of_biaxial_strain": {"(0 0 1)": {"HSE06": -28, "DD-r²SCAN": -33, "r²SCAN": -28}}, "meV_per_%_of_strain_under_uniaxial_stress": {"[1 0 0]": {"HSE06": 19, "DD-r²SCAN": 18, "r²SCAN": 18}}}}], "levels": [{"transition": "(+2/+1)", "above_the_valence_band_eV": {"HSE06": 1.77, "DD-r²SCAN": 2.17, "r²SCAN": 1.02}, "growth_of_its_distance_from_the_valence_band_meV_per_GPa": {"HSE06": -10, "DD-r²SCAN": -9, "r²SCAN": -9}, "growth_of_its_distance_from_the_conduction_band_meV_per_GPa": {"HSE06": 21, "DD-r²SCAN": 22, "r²SCAN": 22}}, {"transition": "(+1/-1)", "notes": ["These charges' lowest forms are different centres, on unlike sites. So this level and its shifts hold only if the defect can move from one to the other."], "above_the_valence_band_eV": {"HSE06": 1.88, "DD-r²SCAN": 2.16, "r²SCAN": 1.04}, "growth_of_its_distance_from_the_valence_band_meV_per_GPa": {"HSE06": -7, "DD-r²SCAN": -6, "r²SCAN": -7}, "growth_of_its_distance_from_the_conduction_band_meV_per_GPa": {"HSE06": 18, "DD-r²SCAN": 19, "r²SCAN": 20}}], "agreement_of_the_methods": "Each of the defect's volumes and slopes has 3 methods. Of the 16 that aren't close to zero, they agree on every sign, and their range is a median 8% of the largest size. They agree on the order of the charges' volumes.", "series_in_HSE06": {"hydrostatic_pressure": {"volume_change_%": [-1.5, 0.0, 1.5], "pressure_GPa": [3.38, 0.0, -3.06], "band_gap_eV": [5.668, 5.627, 5.598], "charge_+2": {"change_in_formation_energy_meV": [126, 0, -132], "the_same_at_the_conduction_band_meV": [209, 0, -190], "mean_distance_from_N_to_its_1_nearest_O_Å": [1.373, 1.373, 1.374]}, "charge_+1": {"change_in_formation_energy_meV": [96, 0, -100], "the_same_at_the_conduction_band_meV": [138, 0, -129], "mean_distance_from_N_to_its_1_nearest_O_Å": [1.508, 1.506, 1.503]}, "charge_-1": {"change_in_formation_energy_meV": [56, 0, -48], "mean_distance_from_N_to_its_2_nearest_Hf_Å": [2.117, 2.126, 2.134]}, "(+2/+1)_above_the_valence_band_eV": [1.737, 1.766, 1.798], "(+1/-1)_between_different_centres_above_the_valence_band_eV": [1.859, 1.879, 1.905]}, "biaxial_strain_on_(0 0 1)": {"strain_%": [-2.0, -1.0, 0.0, 1.0, 2.0], "stress_GPa": [-10.21, -4.89, 0.0, 4.36, 8.01], "volume_change_per_unit_strain": 1.42, "band_gap_eV": [5.648, 5.638, 5.627, 5.625, 5.643], "rise_of_the_valence_top_beyond_its_mean_slope_meV": [0, -1, 0, -4, -19], "charge_+2": {"change_in_formation_energy_meV": [180, 88, 0, -93, -196], "the_same_at_the_conduction_band_meV": [223, 111, 0, -96, -163], "mean_distance_from_N_to_its_1_nearest_O_Å": [1.373, 1.373, 1.373, 1.374, 1.376]}, "charge_+1": {"change_in_formation_energy_meV": [99, 51, 0, -56, -118], "the_same_at_the_conduction_band_meV": [120, 62, 0, -58, -102], "mean_distance_from_N_to_its_1_nearest_O_Å": [1.51, 1.508, 1.506, 1.503, 1.499]}, "charge_-1": {"change_in_formation_energy_meV": [62, 31, 0, -25, -37], "mean_distance_from_N_to_its_2_nearest_Hf_Å": [2.109, 2.118, 2.126, 2.133, 2.138]}, "(+2/+1)_above_the_valence_band_eV": [1.685, 1.729, 1.766, 1.803, 1.844], "(+1/-1)_between_different_centres_above_the_valence_band_eV": [1.86, 1.869, 1.879, 1.894, 1.919]}, "uniaxial_stress_along_[1 0 0]": {"strain_%": [-1.0, 0.0, 1.0], "stress_GPa": [-3.24, 0.0, 2.98], "volume_change_per_unit_strain": 0.55, "band_gap_eV": [5.607, 5.627, 5.648], "charge_+2": {"change_in_formation_energy_meV": [25, 0, -25], "the_same_at_the_conduction_band_meV": [-14, 0, 17], "mean_distance_from_N_to_its_1_nearest_O_Å": [1.373, 1.373, 1.373]}, "charge_+1": {"change_in_formation_energy_meV": [-20, 0, 16], "the_same_at_the_conduction_band_meV": [-39, 0, 37], "mean_distance_from_N_to_its_1_nearest_O_Å": [1.507, 1.506, 1.503]}, "charge_-1": {"change_in_formation_energy_meV": [-18, 0, 19], "mean_distance_from_N_to_its_2_nearest_Hf_Å": [2.124, 2.126, 2.127]}, "(+2/+1)_above_the_valence_band_eV": [1.721, 1.766, 1.807], "(+1/-1)_between_different_centres_above_the_valence_band_eV": [1.879, 1.879, 1.88]}}, "run_times": ["HSE06 relaxation and search for lower states of the perfect supercell, in the DFT code (144 atoms): 38 s on one H100.", "HSE06 relaxation and search for lower states, in the DFT code, 3 runs (144 atoms): 34 to 44 s each on one H200.", "HSE06 relaxations and searches for lower states under strain of the perfect supercell, in the DFT code, 2 runs (144 atoms): 71 to 140 s each on one H200.", "HSE06 relaxations and searches for lower states under strain of the perfect supercell, in the DFT code (144 atoms): 72 s on one H100.", "HSE06 relaxations and searches for lower states under strain, in the DFT code, 3 runs (144 atoms): 231 to 336 s each on one H200.", "DD-r²SCAN relaxation and search for lower states of the perfect supercell, in the DFT code (144 atoms): 51 s on one H100.", "DD-r²SCAN relaxation and search for lower states, in the DFT code, 3 runs (144 atoms): 44 to 51 s each on one H200.", "r²SCAN relaxation and search for lower states of the perfect supercell, in the DFT code (144 atoms): 185 s on 8 vCPUs (AMD EPYC).", "r²SCAN relaxation and search for lower states, in the DFT code, 3 runs (144 atoms): 200 to 232 s each on 8 vCPUs (AMD EPYC)."]}